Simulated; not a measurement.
{"series": "Wet etching by F⁻, with 2 further water molecules: Si(OH)₃ bound to SiH₃ through a bridge", "what_changes": "the bridge", "about": "These values are gathered from the members' own records, and the series may have further members that aren't given here. A pair of members is compared in the methods that have both. The methods disagree on it if two put it in opposite orders, each by more than any stated margin, and it's otherwise too close to tell if one is within that margin. Signs are counted likewise. A percentage is null where the mean size is within the margin. Agreement between methods doesn't show that they're right.", "quantities": [{"quantity": "the free-energy barrier at 25 °C, in kJ/mol, as the largest rise from the separate reactants, their complex or an intermediate", "methods_and_checks": ["Each cluster is a free molecule, whose name gives the bond that breaks after a dash, or as atoms 1 and 2 of its SMILES, and one step's rate isn't a film's etch rate. The functionals' values are def2-TZVPD single points by PySCF 2.15.1, in SMD water unless another continuum is named, on B3LYP-D4's structures, which a learned potential proposed, and with B3LYP-D4's vibrations. Any CCSD(T) is Psi4 1.11's DLPNO, with MP2's correction to the basis limit and ωB97M-V's solvation. The separate reactants are the cluster alone, and the etchant with its waters, each at 1 mol/L but for water, which is pure. Every method's barrier is along the path whose top is the lowest found by ωB97M-V, though it may start from a minimum beside that path, and every method's highest free energy is on that same path, which needn't be the lowest by the other methods. These calculations missed their check against measurements. ωB97M-V's barriers are 13 kJ/mol (17%) off on average for molecules in water, and order 49 of 53 clearly different pairs rightly, but its differences are about as far off as the measured ones are large. Against films' etch rates it's 27 kJ/mol (30%) off for Si, Ge and their compounds, and 44 (54%) too low for metals' oxides. It orders only 24 of 35 clear pairs of films rightly, and wrongly makes nitride faster than silica in dilute HF, and Ge slower than Si in H₂O₂."], "members": [{"member": "Si(OH)₃–OSiH₃", "note": "Associative.", "ωB97M-V": 44.5, "PBE0-D3(BJ)": 51.3, "r²SCAN-D4": 45.9, "LC-ωPBE-D3(BJ)": 51.3, "CCSD(T)": 42.9, "ωB97M-V in C-PCM": 49.3}, {"member": "Si(OH)₃–NHSiH₃", "note": "Associative.", "ωB97M-V": 50.6, "PBE0-D3(BJ)": 54.0, "r²SCAN-D4": 49.4, "LC-ωPBE-D3(BJ)": 55.2, "CCSD(T)": 51.5, "ωB97M-V in C-PCM": 57.4}, {"member": "Si(OH)₃–CH₂SiH₃", "note": "Associative.", "ωB97M-V": 117.2, "PBE0-D3(BJ)": 120.5, "r²SCAN-D4": 116.4, "LC-ωPBE-D3(BJ)": 135.9, "CCSD(T)": 115.1, "ωB97M-V in C-PCM": 116.3}], "agreement": {"margin": 4.0, "all methods": {"on_each_member's_sign": {"agree": 3, "disagree": 0}, "on_each_pair's_order": {"agree": 2, "disagree": 0, "too_close_to_tell": 1}}, "PBE0-D3(BJ) against ωB97M-V": {"on_each_member's_sign": {"agree": 3, "disagree": 0}, "on_each_pair's_order": {"agree": 2, "disagree": 0, "too_close_to_tell": 1}, "mean_difference": 4.5, "mean_absolute_difference_as_percent_of_the_mean_size": 6.4, "mean_absolute_difference_in_changes_between_members_as_percent_of_their_mean_size": 4.8}, "r²SCAN-D4 against ωB97M-V": {"on_each_member's_sign": {"agree": 3, "disagree": 0}, "on_each_pair's_order": {"agree": 2, "disagree": 0, "too_close_to_tell": 1}, "mean_difference": -0.2, "mean_absolute_difference_as_percent_of_the_mean_size": 1.6, "mean_absolute_difference_in_changes_between_members_as_percent_of_their_mean_size": 3.6}, "LC-ωPBE-D3(BJ) against ωB97M-V": {"on_each_member's_sign": {"agree": 3, "disagree": 0}, "on_each_pair's_order": {"agree": 2, "disagree": 0, "too_close_to_tell": 1}, "mean_difference": 10.0, "mean_absolute_difference_as_percent_of_the_mean_size": 14.2, "mean_absolute_difference_in_changes_between_members_as_percent_of_their_mean_size": 19.4}, "CCSD(T) against ωB97M-V": {"on_each_member's_sign": {"agree": 3, "disagree": 0}, "on_each_pair's_order": {"agree": 3, "disagree": 0}, "mean_difference": -0.933, "mean_absolute_difference_as_percent_of_the_mean_size": 2.2, "mean_absolute_difference_in_changes_between_members_as_percent_of_their_mean_size": 4.1}, "ωB97M-V in C-PCM against ωB97M-V": {"on_each_member's_sign": {"agree": 3, "disagree": 0}, "on_each_pair's_order": {"agree": 3, "disagree": 0}, "mean_difference": 3.57, "mean_absolute_difference_as_percent_of_the_mean_size": 5.9, "mean_absolute_difference_in_changes_between_members_as_percent_of_their_mean_size": 10.6}}}, {"quantity": "the path's highest free energy above the separate reactants at 25 °C, in kJ/mol", "methods_and_checks": ["Each cluster is a free molecule, whose name gives the bond that breaks after a dash, or as atoms 1 and 2 of its SMILES, and one step's rate isn't a film's etch rate. The functionals' values are def2-TZVPD single points by PySCF 2.15.1, in SMD water unless another continuum is named, on B3LYP-D4's structures, which a learned potential proposed, and with B3LYP-D4's vibrations. Any CCSD(T) is Psi4 1.11's DLPNO, with MP2's correction to the basis limit and ωB97M-V's solvation. The separate reactants are the cluster alone, and the etchant with its waters, each at 1 mol/L but for water, which is pure. Every method's barrier is along the path whose top is the lowest found by ωB97M-V, though it may start from a minimum beside that path, and every method's highest free energy is on that same path, which needn't be the lowest by the other methods. These calculations missed their check against measurements. ωB97M-V's barriers are 13 kJ/mol (17%) off on average for molecules in water, and order 49 of 53 clearly different pairs rightly, but its differences are about as far off as the measured ones are large. Against films' etch rates it's 27 kJ/mol (30%) off for Si, Ge and their compounds, and 44 (54%) too low for metals' oxides. It orders only 24 of 35 clear pairs of films rightly, and wrongly makes nitride faster than silica in dilute HF, and Ge slower than Si in H₂O₂."], "members": [{"member": "Si(OH)₃–OSiH₃", "ωB97M-V": 41.1, "PBE0-D3(BJ)": 44.1, "r²SCAN-D4": 32.8, "LC-ωPBE-D3(BJ)": 51.3, "CCSD(T)": 41.6, "ωB97M-V in C-PCM": 40.3}, {"member": "Si(OH)₃–NHSiH₃", "ωB97M-V": 50.2, "PBE0-D3(BJ)": 50.2, "r²SCAN-D4": 40.0, "LC-ωPBE-D3(BJ)": 55.2, "CCSD(T)": 51.5, "ωB97M-V in C-PCM": 51.4}, {"member": "Si(OH)₃–CH₂SiH₃", "ωB97M-V": 117.2, "PBE0-D3(BJ)": 117.3, "r²SCAN-D4": 107.4, "LC-ωPBE-D3(BJ)": 135.9, "CCSD(T)": 115.1, "ωB97M-V in C-PCM": 111.1}], "agreement": {"margin": 4.0, "all methods": {"on_each_member's_sign": {"agree": 3, "disagree": 0}, "on_each_pair's_order": {"agree": 2, "disagree": 0, "too_close_to_tell": 1}}, "PBE0-D3(BJ) against ωB97M-V": {"on_each_member's_sign": {"agree": 3, "disagree": 0}, "on_each_pair's_order": {"agree": 3, "disagree": 0}, "mean_difference": 1.03, "mean_absolute_difference_as_percent_of_the_mean_size": 1.5, "mean_absolute_difference_in_changes_between_members_as_percent_of_their_mean_size": 3.9}, "r²SCAN-D4 against ωB97M-V": {"on_each_member's_sign": {"agree": 3, "disagree": 0}, "on_each_pair's_order": {"agree": 3, "disagree": 0}, "mean_difference": -9.43, "mean_absolute_difference_as_percent_of_the_mean_size": 13.6, "mean_absolute_difference_in_changes_between_members_as_percent_of_their_mean_size": 2.5}, "LC-ωPBE-D3(BJ) against ωB97M-V": {"on_each_member's_sign": {"agree": 3, "disagree": 0}, "on_each_pair's_order": {"agree": 2, "disagree": 0, "too_close_to_tell": 1}, "mean_difference": 11.3, "mean_absolute_difference_as_percent_of_the_mean_size": 16.3, "mean_absolute_difference_in_changes_between_members_as_percent_of_their_mean_size": 18.0}, "CCSD(T) against ωB97M-V": {"on_each_member's_sign": {"agree": 3, "disagree": 0}, "on_each_pair's_order": {"agree": 3, "disagree": 0}, "mean_difference": -0.1, "mean_absolute_difference_as_percent_of_the_mean_size": 1.9, "mean_absolute_difference_in_changes_between_members_as_percent_of_their_mean_size": 4.5}, "ωB97M-V in C-PCM against ωB97M-V": {"on_each_member's_sign": {"agree": 3, "disagree": 0}, "on_each_pair's_order": {"agree": 3, "disagree": 0}, "mean_difference": -1.9, "mean_absolute_difference_as_percent_of_the_mean_size": 3.9, "mean_absolute_difference_in_changes_between_members_as_percent_of_their_mean_size": 9.6}}}]}